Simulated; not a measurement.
{"series": "Local modes of H_i in θ-Al₂O₃, by charge", "what_changes": "the charge", "about": "These values are gathered from the members' own records, and the series may have further members that aren't given here. A pair of members is compared in the methods that have both. The methods disagree on it if two put it in opposite orders, each by more than any stated margin, and it's otherwise too close to tell if one is within that margin. Signs are counted likewise. A percentage is null where the mean size is within the margin. Agreement between methods doesn't show that they're right.", "quantities": [{"quantity": "the harmonic wavenumber of the highest local vibrational mode of the defect's light atoms and their neighbours, in cm⁻¹", "methods_and_checks": ["Plane-wave PAW DFT in VASP, by finite displacements, in cells of 64 to 224 sites. Each method relaxes the defect itself, on one fixed lattice. A mode counts as local only outside the host's phonon bands, so a defect with none may still vibrate faster than one whose mode lies in a gap between them. Another method's value is for the mode that is highest in r²SCAN, though it may not be that method's own highest. It's r²SCAN's value times their ratio, which may be from a smaller cell or fewer k-points. A small v is a vacancy. For modes of H, r²SCAN passed a check against 43 measured lines, mostly stretches, in Si, Ge, III–V and II–VI compounds and oxides. Taking the anharmonic fundamental where one is given, it was 3.3% off on average and 12% at worst, and its changes between defects in one host were 15% off, with the right sign in all 61 that were over 3%. Ten of those stretches have only a harmonic value, which was 5% too high on average. With the same anharmonic shifts, HSE06 was about 4% off (mostly too high), PBEsol 6% (mostly too low) and RPBE 3%."], "members": [{"member": "-1", "note": "In r²SCAN it lies 116% above the host's phonon bands. The light atom with the largest share is H (98%), which is nearest to Al at 1.61 Å and Al at 1.61 Å.", "r²SCAN": 2064.0, "HSE06": 2032.0, "PBEsol": 1978.0, "RPBE": 2036.0}, {"member": "+1", "note": "In r²SCAN it lies 276% above the host's phonon bands. The light atom with the largest share is H (94%), which is nearest to O at 0.97 Å.", "r²SCAN": 3592.0, "HSE06": 3671.0, "PBEsol": 3382.0, "RPBE": 3483.0}], "agreement": {"margin": 10.0, "all methods": {"on_each_member's_sign": {"agree": 2, "disagree": 0}, "on_each_pair's_order": {"agree": 1, "disagree": 0}}, "HSE06 against r²SCAN": {"on_each_member's_sign": {"agree": 2, "disagree": 0}, "on_each_pair's_order": {"agree": 1, "disagree": 0}, "mean_difference": 23.5, "mean_absolute_difference_as_percent_of_the_mean_size": 2.0, "mean_absolute_difference_in_changes_between_members_as_percent_of_their_mean_size": 7.3}, "PBEsol against r²SCAN": {"on_each_member's_sign": {"agree": 2, "disagree": 0}, "on_each_pair's_order": {"agree": 1, "disagree": 0}, "mean_difference": -148.0, "mean_absolute_difference_as_percent_of_the_mean_size": 5.2, "mean_absolute_difference_in_changes_between_members_as_percent_of_their_mean_size": 8.1}, "RPBE against r²SCAN": {"on_each_member's_sign": {"agree": 2, "disagree": 0}, "on_each_pair's_order": {"agree": 1, "disagree": 0}, "mean_difference": -68.5, "mean_absolute_difference_as_percent_of_the_mean_size": 2.4, "mean_absolute_difference_in_changes_between_members_as_percent_of_their_mean_size": 5.3}}}]}